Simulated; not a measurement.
{"material": "Cmce BaSiN₂(010) on P-43m Cu₃NbS₄(110)", "family": "junctions of semiconductors and insulators", "design": {"substrate": "Cu3NbS4", "film": "BaSiN2", "fit": 1}, "method": "One abrupt interface between two stoichiometric slabs in vacuum, at 0 K, with the film strained to the substrate. Indices are on the axes of each space group's standard setting. Each crystal was relaxed beforehand in r²SCAN+rVV10 in VASP. The learned potential PET-MAD ranked its faces and endings, and with D3 chose the arrangement, and but for magnetic metals and some other magnets set the film's thinning and inner displacements and each slab's far face, which DFT holds as they are. r²SCAN+rVV10 in our DFT code (PAW, 480 eV, dipole correction) relaxed up to 6 Å on each side of the interface, and the same atoms of each slab alone, for up to three pairs of endings. The values are those of the pair with the highest work of separation less the cost of its two cuts, which is the potential's less what the bare slabs gain in DFT. That pair's bare substrate is then looked up in a table, made once beforehand, of the slabs that this library's calculations relaxed for the same cut of that face. The lowest in the same cell and on the same k-mesh is taken, unless one on another mesh, or in a smaller cell that tiles this one, is clearly lower. Any with more paired anions is passed over. The table's slab is run as it stands, in this cell and on this k-mesh, and here it's 0.22 J/m² lower than the search's own. So the work of separation, the substrate's bare levels and the dipole are that slab's. The bare film is the search's own, and may not be its lowest. The field that carries the joined cell's band edges to the interface is still fitted with the search's own slab. Band edges are those of the unstrained bulk crystals in HSE06, plus any spin–orbit shift, lined up by the atoms' potentials in each slab's middle, and followed to the interface along any field there. The spin–orbit shifts of Cu₃NbS₄ and BaSiN₂ are from r²SCAN in VASP.", "check_against_measurements": {"summary": "The valence offsets were compared with published measurements on 103 pairs, whatever face was measured, and the conduction offsets on 40, many of them derived from measured gaps. They were 0.91 and 0.93 eV off (root mean square). Half of the valence offsets were within 0.38 eV, but 19 missed by over 1 eV, and the worst by 3.9 eV. Sorted afterwards, those with a face that is said to be made neutral by a partly filled plane, or with a warning of a field, did no better than predicting no change, and those with a gap of over 6 eV were about 1.2 eV off. The work and the dipole are unchecked. About a fifth of the library was added after this comparison: most of its magnets, ordered alloys and semimetals, every crystal of over 24 atoms, and those with Pr, Nd or a noble gas.", "properties": {"valence offset": {"bar": "missed, with a mean error in a change of 0.92 eV, against a bar of 0.35 and 1.76 for predicting no change", "least_change_taken_as_resolved": "0.95 eV"}, "conduction offset": {"bar": "missed, with a mean error in a change of 0.70 eV, against a bar of 0.35 and 1.42 for predicting no change", "least_change_taken_as_resolved": "0.95 eV"}}}, "known_limit": "Our DFT code often warns that a k-mesh, which is shifted off Γ, lacks the crystal's symmetry. For 107 bulk crystals with that warning, the HSE06 gaps were within 0.1 eV of VASP's. Its effect on the slabs is untested.", "warnings": ["Nothing tests how far the two crystals would react in time, or whether this interface could be grown. Other faces, endings or oxygen contents can give very different values."], "caution": "Some of these results are doubtful; see the notes after them.", "substrate": {"formula": "Cu3NbS4", "space_group": "P-43m", "lattice_lengths_A": [5.448, 5.448, 5.448], "face": "(110)", "cells_in_the_ending": 1, "outer_planes_before_relaxing": "CuS, CuNbS₂ at 1.9 Å (the cut goes through a plane of Cu₂S₂, and leaves it partly filled, with CuS)", "on_the_relaxed_bare_face": "each element's outermost atom lies at a depth of 0.0 Å for S, 1.7 Å for Nb and 1.9 Å for Cu", "hse06_gap_eV": 2.58, "r2scan_rvv10_gap_without_spin_orbit_coupling_eV": 1.81, "spin_orbit_coupling_included": true, "bare_ionisation_energy_eV": 7.5, "bare_electron_affinity_eV": 4.92}, "film": {"formula": "BaSiN2", "space_group": "Cmce", "lattice_lengths_A": [5.599, 11.371, 7.574], "face": "(010)", "cells_in_the_ending": 1, "outer_planes_before_relaxing": "Ba₂, N₄ at 0.7 Å, Si₂ at 1.3 Å, Si₂ at 2.4 Å", "on_the_relaxed_bare_face": "each element's outermost atom lies at a depth of 0.0 Å for Ba, 0.7 Å for N and 1.2 Å for Si", "note": "The lattice lengths are the unstrained crystal's, and the bare levels the strained film's.", "hse06_gap_eV": 4.13, "r2scan_rvv10_gap_without_spin_orbit_coupling_eV": 3.4, "spin_orbit_coupling_included": true, "bare_ionisation_energy_eV": 2.12, "bare_electron_affinity_eV": -2.01}, "fit": "1 cell of BaSiN₂(010) on 1 of Cu₃NbS₄(110), with [100] along [001], in 42.0 Å² and 104 atoms; the film is strained by +1.7% and −2.7% in the plane and +0.3% along its normal", "values": {"valence_offset_eV": 1.14, "conduction_offset_eV": 2.69, "work_of_separation_J_per_m2": 0.79, "shortest_distance_across_A": 1.96, "interface_dipole_eV": -4.24, "alignment": "staggered (type II), with the lower conduction edge in Cu₃NbS₄ and the higher valence edge in BaSiN₂"}, "standard_errors": {}, "definitions": {"valence_offset_eV": "The film's valence edge less the substrate's.", "conduction_offset_eV": "The film's conduction edge less the substrate's.", "work_of_separation_J_per_m2": "The energy to part the interface into two relaxed slabs, with the film still strained.", "shortest_distance_across_A": "The shortest distance between an atom of the substrate and one of the film.", "interface_dipole_eV": "How far joining raises the film's levels against the substrate's, from where a common vacuum level puts them."}, "search": ["the learned potential PET-MAD, with D3's dispersion, relaxed 32 placings, and has a work of separation of 1.03 J/m² for this one, against its own bare slabs", "Cu₃NbS₄ ends, before relaxing and in one cell of its face, in CuS, CuNbS₂ at 1.9 Å (the cut goes through a plane of Cu₂S₂, and leaves it partly filled, with CuS)", "BaSiN₂ ends, before relaxing and in one cell of its face, in Ba₂, N₄ at 0.7 Å, Si₂ at 1.3 Å, Si₂ at 2.4 Å"], "other_endings": [], "bonding": "shortest distance across 1.96 Å (N–Cu, the film's atom first); contacts within 1.17 times their covalent radii and 0.7 Å of both atoms' shortest: N–Cu 2.4 per nm² at 1.96 Å, Ba–S 7.1 per nm² at 3.10–3.62 Å", "structure": {"cell_A": [[5.448, 0.0, 0.0], [0.0, 7.704, 0.0], [0.0, 0.0, 56.0]], "symbols": "Cu S Cu Nb S S S Cu Cu S Cu Nb S S S Cu Cu S Cu Nb S S S Cu Cu S Cu Nb S S S Cu Cu S Cu Nb S S S Cu Ba Ba N N N N Si Si Si Si N N N N Ba Ba Ba Ba N N N N Si Si Si Si N N N N Ba Ba Ba Ba N N N N Si Si Si Si N N N N Ba Ba Ba Ba N N N N Si Si Si Si N N N N Ba Ba", "substrate_atoms": 40, "positions_from_the_learned_potential_A": [[2.97, 5.98, 7.62], [4.18, 4.19, 7.19], [0.01, 3.94, 9.11], [2.74, 3.85, 9.01], [1.4, 5.81, 9.18], [1.36, 2.04, 9.07], [4.03, 3.81, 10.93], [2.67, 1.93, 10.98], [2.77, 5.74, 11.03], [4.06, 0.0, 11.04], [0.0, 0.0, 12.93], [2.72, 0.0, 12.93], [1.39, 1.89, 12.93], [1.39, 5.82, 12.93], [4.06, 0.0, 14.81], [2.72, 5.78, 14.85], [2.72, 1.93, 14.85], [4.06, 3.85, 14.89], [0.0, 3.85, 16.78], [2.72, 3.85, 16.78], [1.39, 5.74, 16.78], [1.39, 1.96, 16.78], [4.06, 3.85, 18.67], [2.72, 1.93, 18.71], [2.72, 5.78, 18.71], [4.06, 0.0, 18.74], [0.0, 0.0, 20.63], [2.72, 0.0, 20.63], [1.39, 1.89, 20.63], [1.39, 5.82, 20.63], [4.07, 0.03, 22.52], [2.72, 5.83, 22.6], [2.77, 1.98, 22.47], [4.06, 3.92, 22.53], [0.07, 3.84, 24.32], [2.79, 3.79, 24.45], [1.5, 5.73, 24.76], [1.42, 1.96, 24.35], [4.23, 3.57, 26.19], [2.66, 5.29, 26.7], [2.7, 4.83, 48.81], [5.43, 1.64, 48.81], [2.7, 1.96, 48.06], [5.43, 4.5, 48.05], [1.34, 7.09, 47.99], [4.06, 7.08, 47.99], [2.7, 0.27, 47.48], [5.43, 6.19, 47.48], [2.7, 2.4, 46.34], [5.43, 4.07, 46.33], [4.07, 3.23, 45.75], [1.34, 3.23, 45.74], [2.7, 0.72, 45.77], [5.43, 5.75, 45.76], [2.7, 5.7, 45.03], [5.43, 0.77, 45.03], [5.43, 4.61, 43.09], [2.7, 1.84, 43.09], [5.43, 1.91, 42.36], [2.7, 4.54, 42.36], [4.06, 7.08, 42.34], [1.34, 7.07, 42.34], [5.43, 0.22, 41.78], [2.7, 6.22, 41.77], [5.43, 2.37, 40.65], [2.7, 4.07, 40.64], [1.34, 3.22, 40.08], [4.07, 3.22, 40.08], [5.43, 0.69, 40.06], [2.7, 5.76, 40.06], [5.43, 5.69, 39.33], [2.7, 0.76, 39.33], [2.71, 4.61, 37.39], [5.42, 1.84, 37.39], [2.7, 1.91, 36.66], [5.43, 4.54, 36.65], [1.34, 7.08, 36.64], [4.06, 7.07, 36.64], [2.7, 0.22, 36.08], [5.43, 6.22, 36.07], [2.7, 2.37, 34.95], [5.43, 4.07, 34.94], [4.07, 3.22, 34.38], [1.34, 3.22, 34.38], [2.7, 0.69, 34.36], [5.43, 5.76, 34.36], [2.7, 5.69, 33.63], [5.43, 0.76, 33.63], [5.4, 4.58, 31.67], [2.72, 1.8, 31.62], [5.44, 1.85, 31.02], [2.62, 4.6, 30.98], [4.11, 6.99, 30.91], [1.37, 7.09, 30.95], [0.0, 0.2, 30.39], [2.71, 6.25, 30.35], [5.31, 2.32, 29.3], [2.55, 4.05, 29.32], [1.08, 3.38, 28.8], [3.77, 2.95, 29.03], [5.44, 0.67, 28.68], [2.69, 5.7, 28.62], [5.39, 5.75, 28.03], [2.51, 1.18, 27.57]], "relaxed_positions_A": [[2.97, 5.98, 7.62], [4.18, 4.19, 7.19], [0.01, 3.94, 9.11], [2.74, 3.85, 9.01], [1.4, 5.81, 9.18], [1.36, 2.04, 9.07], [4.03, 3.81, 10.93], [2.67, 1.93, 10.98], [2.77, 5.74, 11.03], [4.06, 0.0, 11.04], [0.0, 0.0, 12.93], [2.72, 0.0, 12.93], [1.39, 1.89, 12.93], [1.39, 5.82, 12.93], [4.06, 0.0, 14.81], [2.72, 5.78, 14.85], [2.72, 1.93, 14.85], [4.06, 3.85, 14.89], [0.0, 3.85, 16.78], [2.72, 3.85, 16.78], [1.39, 5.74, 16.78], [1.39, 1.96, 16.78], [4.06, 3.85, 18.67], [2.72, 1.93, 18.71], [2.72, 5.78, 18.71], [4.06, 0.0, 18.74], [0.0, 0.0, 20.63], [2.72, 0.0, 20.63], [1.39, 1.89, 20.63], [1.39, 5.82, 20.63], [4.07, 0.02, 22.52], [2.72, 5.82, 22.62], [2.75, 1.97, 22.48], [4.05, 3.92, 22.52], [0.05, 3.84, 24.34], [2.76, 3.79, 24.46], [1.49, 5.73, 24.73], [1.39, 1.95, 24.35], [4.18, 3.62, 26.2], [2.63, 5.36, 26.7], [2.73, 4.86, 48.83], [5.45, 1.67, 48.82], [2.72, 1.99, 48.07], [5.45, 4.53, 48.06], [1.36, 7.12, 48.0], [4.09, 7.11, 48.0], [2.73, 0.3, 47.5], [5.45, 6.22, 47.5], [2.73, 2.43, 46.35], [5.45, 4.09, 46.35], [4.09, 3.26, 45.76], [1.36, 3.26, 45.75], [2.73, 0.75, 45.78], [5.45, 5.78, 45.78], [2.73, 5.73, 45.04], [5.45, 0.8, 45.04], [5.45, 4.64, 43.1], [2.72, 1.87, 43.1], [5.45, 1.94, 42.37], [2.73, 4.57, 42.37], [4.08, 7.11, 42.35], [1.36, 7.1, 42.35], [5.45, 0.25, 41.79], [2.73, 6.25, 41.78], [5.45, 2.4, 40.66], [2.73, 4.1, 40.65], [1.36, 3.25, 40.09], [4.09, 3.25, 40.09], [5.45, 0.72, 40.08], [2.73, 5.79, 40.07], [5.45, 5.72, 39.34], [2.73, 0.79, 39.34], [2.73, 4.64, 37.4], [5.45, 1.87, 37.4], [2.73, 1.94, 36.67], [5.45, 4.57, 36.67], [1.36, 7.11, 36.65], [4.08, 7.1, 36.65], [2.72, 0.25, 36.09], [5.45, 6.25, 36.08], [2.73, 2.4, 34.96], [5.45, 4.1, 34.95], [4.09, 3.25, 34.39], [1.36, 3.25, 34.39], [2.73, 0.72, 34.37], [5.45, 5.79, 34.37], [2.72, 5.72, 33.64], [5.45, 0.79, 33.64], [5.42, 4.62, 31.73], [2.73, 1.82, 31.67], [5.45, 1.88, 31.02], [2.64, 4.63, 30.97], [4.12, 7.02, 30.91], [1.37, 7.11, 30.95], [0.01, 0.24, 30.39], [2.71, 6.27, 30.36], [5.37, 2.34, 29.3], [2.6, 4.07, 29.32], [1.18, 3.34, 28.78], [3.89, 3.07, 28.98], [5.44, 0.69, 28.68], [2.69, 5.74, 28.62], [5.39, 5.7, 28.16], [2.59, 1.15, 27.67]], "largest_force_eV_per_A": 0.045}, "notes_on_the_results": {"warnings": ["Cu₃NbS₄'s bare levels, and so the dipole, are those of its partly filled plane, and may be far from a real surface's. So may the line-up, where the crystals hardly bond.", "Alone, the slab of BaSiN₂ has states deep in its gap, as a face that isn't fully reconstructed does. Its bare levels, the dipole and the work may therefore be far from a real surface's, and so may the line-up where the crystals hardly bond.", "Alone, the slab of Cu₃NbS₄ has rearranged, moving an atom of Cu by 4.0 Å. Its bare levels are that slab's, and the work is measured against it.", "The method joins the film to the table's slab again only where under 0.5 J/m² of work is left, so this joined cell is the search's own, and may not be the lowest. A lower one would have a higher work, and could have another line-up and dipole.", "The comparison with measurements had each search's own bare slabs and joined cell, so it doesn't test a work that is found this way."]}, "run_times": ["structure search with the learned potential PET-MAD and D3 (104 atoms): 170 s on 16 vCPUs (AMD EPYC).", "r²SCAN+rVV10 potentials and edges of a bulk crystal in our DFT code, 2 runs (8 to 16 atoms): 5 to 8 s each on 16 vCPUs (AMD EPYC, Intel Xeon).", "HSE06 band edges of a bulk crystal in our DFT code, 2 runs (8 to 16 atoms): 11 to 28 s each on 16 vCPUs (AMD EPYC, Intel Xeon).", "r²SCAN+rVV10 relaxation of a slab in our DFT code, 3 runs (40 to 104 atoms): 33 to 679 s each on 16 vCPUs (AMD EPYC, Intel Xeon).", "r²SCAN+rVV10 single point of a slab in our DFT code, 3 runs (40 to 104 atoms): 26 to 358 s each on 16 vCPUs (AMD EPYC, Intel Xeon).", "r²SCAN+rVV10 single point of the table's slab in our DFT code (40 atoms): 36 s on 16 vCPUs (AMD EPYC).", "HSE06 band edges of Cu₃NbS₄, at listed points and over the zone, in our DFT code (8 atoms): 17 s on 16 vCPUs (AMD EPYC).", "HSE06 band edges of BaSiN₂, at listed points and over the zone, in our DFT code (16 atoms): 16 s on 16 vCPUs (AMD EPYC)."]}